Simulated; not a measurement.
{"formula": "Sr3RuO6", "space_group": "P1", "property": "orbital make-up of the electronic states", "method": {"name": "r²SCAN, with Löwdin's projections of the states", "program": "our DFT code", "known_error": "In our tests on 61 crystals, our DFT code and VASP agreed within 0.05 eV on a centre and 1 point on a share nine times in ten, but another choice of orbitals often changes a share by 10 to 60% of itself, and typically moves a centre by 0.1 eV, or by 0.3 for an early metal's d and 0.7 for a metal's p."}, "notes": ["Our DFT code projects the states on free atoms' orbitals, made orthogonal by Löwdin's method, and our own script averages over energy, so counts and shares are approximate.", "A shell's centre is the mean energy of the middle 80% of its filled states, over all its element's atoms, and its marks are the means around their 10% and 90% points. Its count includes its share of the bonds, so a formally empty shell has one too.", "What a shell has below the lowest energy that is counted, as in the 2s bands of N, O and F, is left out, so its count can be short.", "Energies are from the Fermi level, and states are counted down to −12 eV. A shell may have gaps between its marks, so its centre is a mean and needn't be a level. Weight in a distant band can pull a mark far out, and the centre too.", "Densities of states are of both spins, and are converged to about 5%, except beside narrow peaks and in dips. Those at the Fermi level are averaged over about 0.1 eV, so beside a steep edge they take in its tail.", "The rest of the states lies in shells that aren't named, such as most elements' outer s, or in no orbital, as between the atoms. Most metals' empty p shells aren't projected on, so their neighbours' counts and shares take in part of that weight.", "The empty d shell of Sr is projected on for the shares, and not for the counts.", "The d shell of Sr is wide enough to take in part of the neighbours' states, so its weight at the Fermi level can be too high.", "The remaining notes are on the crystal's structure and ground state.", "Without a U, r²SCAN can turn an insulating oxide or halide with moments into a metal.", "r²SCAN can give a metal moments that are too large, or that the real one lacks, and can choose the wrong order."], "caution": "The crystal's structure or ground state is in some doubt; see the notes after the results.", "structure": {"cell": {"a": 10.19, "b": 9.986, "c": 10.17, "alpha": 79.42, "beta": 69.4, "gamma": 59.84}, "sites": [["Sr", "1a", 0, 0, 0], ["Sr", "1a", -0.0249, 0.9707, 0.3469], ["Sr", "1a", 0.0106, 0.3413, 0.0302], ["Sr", "1a", 0.0618, 0.6685, 0.8147], ["Sr", "1a", 0.1586, 1.0123, 0.5919], ["Sr", "1a", 0.2871, 0.2878, 0.3392], ["Sr", "1a", 0.3006, 0.6275, 0.4522], ["Sr", "1a", 0.3275, 0.6983, 0.0859], ["Sr", "1a", 0.3907, 1.0206, 0.8363], ["Sr", "1a", 0.3743, 0.3893, 0.9513], ["Sr", "1a", 0.5131, 0.2829, 0.5851], ["Sr", "1a", 0.5929, 0.9241, 0.4481], ["Sr", "1a", 0.6029, 0.6855, 0.259], ["Sr", "1a", 0.666, 0.983, 0.0333], ["Sr", "1a", 0.6898, 0.6485, 0.8962], ["Sr", "1a", 0.7899, 0.2945, 0.7855], ["Sr", "1a", 0.8745, 0.3601, 0.4006], ["Sr", "1a", 0.9136, 0.6425, 0.5544], ["Ru", "1a", 0.1462, 0.313, 0.6882], ["Ru", "1a", 0.3133, 1.0069, 0.1855], ["Ru", "1a", 0.4745, 0.6616, 0.6947], ["Ru", "1a", 0.6413, 0.3224, 0.2086], ["Ru", "1a", 0.819, 0.9896, 0.6841], ["Ru", "1a", 0.9714, 0.6657, 0.1914], ["O", "1a", 0.0316, 0.3237, 0.5643], ["O", "1a", 0.0311, 0.8231, 0.5783], ["O", "1a", 0.0853, 0.4452, 0.1866], ["O", "1a", 0.0701, 0.1789, 0.8219], ["O", "1a", 0.077, 0.6814, 0.3042], ["O", "1a", 0.1429, 0.1275, 0.3292], ["O", "1a", 0.1329, 0.6773, 0.0193], ["O", "1a", 0.1858, 1.0119, 0.08], ["O", "1a", 0.2187, 0.442, 0.5514], ["O", "1a", 0.2519, 0.3173, 0.8159], ["O", "1a", 0.3063, 0.816, 0.8122], ["O", "1a", 0.2975, 0.8285, 0.287], ["O", "1a", 0.3397, 0.128, 0.5951], ["O", "1a", 0.3546, 0.1566, 0.0698], ["O", "1a", 0.3589, 0.5576, 0.7002], ["O", "1a", 0.4228, 0.4441, 0.2026], ["O", "1a", 0.4286, 0.7643, 0.5288], ["O", "1a", 0.4648, 0.987, 0.2724], ["O", "1a", 0.4951, 0.8492, 0.0502], ["O", "1a", 0.5235, 0.544, 0.8731], ["O", "1a", 0.5974, 0.7654, 0.6838], ["O", "1a", 0.5821, 0.1943, 0.3374], ["O", "1a", 0.5929, 0.4422, 0.3726], ["O", "1a", 0.6171, 0.1583, 0.7939], ["O", "1a", 0.6603, 0.4982, 0.6134], ["O", "1a", 0.6992, 0.2158, 0.0468], ["O", "1a", 0.6909, 0.4761, 0.0996], ["O", "1a", 0.7334, 0.9816, 0.5512], ["O", "1a", 0.7751, 0.8398, 0.8009], ["O", "1a", 0.8081, 0.6481, 0.3627], ["O", "1a", 0.8583, 0.666, 0.0715], ["O", "1a", 0.8607, 0.2118, 0.2102], ["O", "1a", 0.8691, 0.1437, 0.5669], ["O", "1a", 0.8464, 0.8874, 0.1971], ["O", "1a", 0.9272, 0.9869, 0.8082], ["O", "1a", 0.9581, 0.4914, 0.7873]], "relaxed_in": "r²SCAN", "starting_structure": "a guess, made by putting other elements into another crystal's structure, and relaxing or resizing it with learned potentials"}, "values": {"filled_shells": {"Ru 4d": {"electrons_per_atom": 5.4, "centre_eV": -4.88, "lower_mark_eV": -6.0, "upper_mark_eV": -0.7}, "O 2p": {"electrons_per_atom": 5.0, "centre_eV": -2.52, "lower_mark_eV": -5.2, "upper_mark_eV": -1.0}}, "states_at_the_fermi_level_per_eV_per_atom": 0.16, "mean_states_per_eV_per_atom_in_ranges_from_the_fermi_level": {"−1.5 to 0 eV": 0.62, "−0.3 to 0 eV": 0.44, "0 to 0.3 eV": 0.33, "0 to 1.5 eV": 0.23}, "shares_at_the_fermi_level_percent": {"O 2p": 52, "Ru 4d": 40, "Sr 4d": 4, "the rest": 3}, "states_at_the_fermi_level_per_eV_per_atom_of_its_element": {"Sr 4d": 0.024, "Ru 4d": 0.66, "O 2p": 0.14}}, "ground_state": {"method": "r²SCAN", "program": "our DFT code", "energy_above_hull_meV_per_atom": 0, "magnetic_order": "ferrimagnetic", "kind_of_order_is_decided_in_this_method": false}, "notes_on_the_results": {"notes": ["Within 1.5 eV of the Fermi level the density of states, per eV and atom and averaged over about 0.1 eV, is highest (1.34) at −1.35 eV. It stays above half of that from −2.48 to −0.93 eV, which reaches beyond those 1.5 eV. Unaveraged, it is under 0.002, as in a gap or a very light band, from about −0.72 to −0.47 eV.", "The remaining notes are on the crystal's structure and ground state.", "The crystal's relaxation moved far from the starting structure.", "The magnetic order is undecided, since the lowest states are too close to rank with confidence.", "The ground state leaves out spin–orbit coupling, which is strong on Ru, and can change or remove the moments, and with them the order and any gap."]}, "run_times": {"this_property": ["Our DFT code, r²SCAN single point with density of states, 2 runs (60 atoms, 100 k-points, 448-point k-mesh for the density of states, spin-polarised): 61 to 66 min each on 16 vCPUs (AMD EPYC).", "Of these, the runs added for the analysis of the shells (methods run: r²SCAN) used 16 vCPU-hours.", "Of these, the runs added for the analysis of the Fermi level (methods run: r²SCAN) used 17 vCPU-hours.", "A calculation may also rest on runs that weren't added for it."]}}